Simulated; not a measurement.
{"property": "nucleation of a metal on a surface: a small cluster, flat against heaped", "metal": "Pd", "atoms": 5, "substrate": "bare TaC(100)", "series": ["Pd clusters on bare TaC(100), by the number of atoms", "Clusters of 5 atoms on bare TaC(100), by the metal", "Clusters of 5 Pd atoms, by the substrate"], "slab": "The slab was cut from the bulk crystal, with 4 atomic layers. The lowest 2 are held at the bulk's places. Its cell has 104 atoms. ", "method": "Plane-wave PAW DFT, with a dipole correction, a 3×3 k-mesh and 0.15 eV of Gaussian smearing, from which the energies are extrapolated to none. r²SCAN+rVV10 (cutoff 450 eV) chose the structures. RPBE (420 eV) and PBEsol (420 eV) relaxed those again wherever they give a value, with no wider search. All are on r²SCAN+rVV10's lattice. In the DFT code each final energy had a search for lower electronic states with collinear spins, which doesn't try every magnetic order. There is no spin–orbit, zero-point or thermal term, and no vibrations were calculated. The free atom is in each method's lowest state, which needn't be the real atom's.", "search": "The learned potentials PET-MAD-S v1.6.0 and PET-OMat-S v1.0.0 (with D3) and a third one relaxed 470 random, grown and altered starts, and any that split or came within 4.3 Å of its periodic image was dropped. r²SCAN+rVV10 at 450 eV on a 2×2 k-mesh shifted off Γ began to relax 20 of their low structures, and went on with 5, of which 2 had the full settings. A potential also chose some of the relaxations' steps, but every structure here ends on DFT's own forces (at most 0.06 eV/Å, or 0.08 in the other relaxed methods).", "definitions": "A cluster is heaped if an atom sits on top of others, or stands over 1.2 Å above one and clearly further from the slab, so an upright one counts. Any other is called flat, and can be tilted, puckered or even three-dimensional. Either may be a saddle. One under which a bond of the slab has parted counts apart, as reacted. Reactions, alloying and defects weren't searched for. But for their difference, the energies are of the lower of flat and heaped, and a positive binding is a gain.", "known_errors": "This method missed our own marks against measurements. In r²SCAN+rVV10, dimers' binding on metals had a median error of 47% (0.09 eV; always guessing the measured median gives 34%), too strong in 6 of 14, with the right sign in 10 of 11 changes over 0.1 eV. Lone atoms' binding, nearly all on metals, had a median error of 26% (0.53 eV; always guessing the measured median gives 15%), too strong in 21 of 26, with the right sign in 48 of 62 changes over 0.1 eV. Whether the flat cluster of six is the lower gave the observed wetting in 50 of 59 pairs, and wrongly said 'wets' in 9 and 'does not wet' in 0, while guessing that metals alone are wetted gets 50. No nitride, silica or passivated face was among these. A search of twice the effort from another seed, on 25 random pairs of this sort, ended over 0.1 eV lower for 8 of 129 structures and as much higher for 1 (by at most 1.2 eV, or 11% of that one's binding against free atoms). It found 6 forms that the first hadn't, and missed 3. With a denser mesh (and a metal one layer thicker) or a wider sheet, the binding per atom of 12 clusters of four against free atoms moved by at most 0.09 eV (2%). Heaped less flat moved by at most 0.11 eV (10% of its mean size), but for one case whose new search missed the lowest heap, by 2.0 eV.", "doubts": ["Bulk Pd is magnetic in r²SCAN+rVV10 and RPBE, which the real metal isn't."], "energies_eV": {"heaped less flat, for the whole cluster (positive if flat is lower)": {"r²SCAN+rVV10": -0.06, "RPBE": -0.2, "PBEsol": -0.02}, "binding per atom, against lone adatoms": {"r²SCAN+rVV10": 0.51, "RPBE": 0.39, "PBEsol": 0.52}, "binding of the last atom, against a lone adatom": {"r²SCAN+rVV10": 0.58, "RPBE": 0.54, "PBEsol": 0.53}, "energy per atom over the bulk metal": {"r²SCAN+rVV10": 0.3, "RPBE": 0.07, "PBEsol": 0.21}, "binding per atom, against free atoms": {"r²SCAN+rVV10": 4.14, "RPBE": 3.02, "PBEsol": 4.23}, "binding against two clusters, of 3 and 2 atoms": {"r²SCAN+rVV10": 0.82, "RPBE": 0.72, "PBEsol": 0.77}}, "agreement_on_the_sign": {"heaped less flat, for the whole cluster (positive if flat is lower)": "too close to tell, as a value is within 0.05 eV of zero", "binding per atom, against lone adatoms": "all 3 methods agree"}, "structures_in_r²SCAN+rVV10": {"surface_cell_ang": [[11.35, 0.0], [0.0, 11.35]], "flat": {"shape": "planar", "raised_atoms": 0, "distances_between_neighbours_ang": [2.74, 2.77, 2.78, 2.78, 2.8], "each_atom's_nearest_in_the_slab_ang": ["C 2.03", "C 2.00", "C 2.00", "C 2.03", "C 2.01"], "heights_over_the_clean_slab's_highest_atom_but_H_ang": [1.88, 1.87, 1.85, 1.88, 1.85], "largest_move_of_a_slab_atom_but_H_ang": 0.13, "bader_charge_e": -1.31, "atoms'_Hirshfeld_moments_muB": [0.0, 0.0, 0.0, 0.0, 0.0], "moment_of_the_cell_muB": 0.0, "work_function_eV": 4.01, "binding_within_the_cluster_lifted_off_and_frozen_eV": 6.57, "binding_of_that_frozen_cluster_to_the_slab_eV": 14.05, "distance_to_its_periodic_image_ang": 6.5, "atoms_from_its_middle_ang": ["Pd 0.33 2.34 0.02", "Pd -1.31 0.11 0.00", "Pd 2.75 0.97 -0.02", "Pd 1.09 -1.28 0.01", "Pd -2.87 -2.14 -0.01"], "nearest_slab_atoms_ang": ["C 3.01 1.01 -1.99", "C -1.40 0.15 -2.00", "C -3.16 -2.52 -1.97", "C 0.36 2.79 -1.96", "C 1.24 -1.65 -1.98", "Ta 0.80 0.58 -1.93", "Ta -0.94 -2.12 -1.95", "Ta -3.62 -0.26 -1.98", "Ta -1.87 2.37 -2.01", "Ta 2.58 3.26 -2.01", "Ta 3.47 -1.22 -2.01", "Ta 5.18 1.45 -2.03", "Ta -2.71 -4.71 -2.04", "Ta -5.33 -2.94 -2.04", "Ta 1.68 -3.83 -2.04", "Ta -0.08 4.96 -2.04"]}, "heaped": {"shape": "three-dimensional", "raised_atoms": 1, "distances_between_neighbours_ang": [2.68, 2.68, 2.68, 2.68, 2.79, 2.79, 2.79, 2.79], "each_atom's_nearest_in_the_slab_ang": ["C 2.01", "Ta 3.73", "C 2.01", "C 2.01", "C 2.01"], "heights_over_the_clean_slab's_highest_atom_but_H_ang": [1.86, 3.67, 1.86, 1.86, 1.86], "largest_move_of_a_slab_atom_but_H_ang": 0.13, "bader_charge_e": -1.1, "atoms'_Hirshfeld_moments_muB": [0.0, 0.0, 0.0, 0.0, 0.0], "moment_of_the_cell_muB": 0.0, "work_function_eV": 3.98, "binding_within_the_cluster_lifted_off_and_frozen_eV": 9.36, "binding_of_that_frozen_cluster_to_the_slab_eV": 11.32, "distance_to_its_periodic_image_ang": 7.5, "atoms_from_its_middle_ang": ["Pd 0.40 -1.93 -0.36", "Pd 0.00 0.00 1.45", "Pd -1.93 -0.40 -0.36", "Pd 1.93 0.40 -0.36", "Pd -0.40 1.93 -0.36"], "nearest_slab_atoms_ang": ["C -0.44 2.22 -2.35", "C 0.44 -2.22 -2.35", "C -2.22 -0.44 -2.35", "C 2.22 0.44 -2.35", "Ta 0.00 0.00 -2.28", "Ta 2.69 -1.79 -2.36", "Ta 1.79 2.69 -2.36", "Ta -1.79 -2.69 -2.36", "Ta -2.69 1.79 -2.36", "Ta -0.88 4.39 -2.38", "Ta 4.39 0.88 -2.38", "Ta 0.88 -4.39 -2.38", "Ta -4.39 -0.88 -2.38"]}}, "lone_adatom": {"binding_against_the_free_atom_eV": {"r²SCAN+rVV10": 3.62, "RPBE": 2.64, "PBEsol": 3.71}, "in_r²SCAN+rVV10": {"each_atom's_nearest_in_the_slab_ang": ["C 1.99"], "heights_over_the_clean_slab's_highest_atom_but_H_ang": [1.84], "largest_move_of_a_slab_atom_but_H_ang": 0.12, "bader_charge_e": -0.31, "atoms'_Hirshfeld_moments_muB": [0.0], "moment_of_the_cell_muB": 0.0, "work_function_eV": 3.56}}, "free_atom's_unpaired_electrons": {"r²SCAN+rVV10": 0.0, "RPBE": 0.0, "PBEsol": 0.0}, "bulk_metal_cohesive_energy_eV": {"r²SCAN+rVV10": 4.44, "RPBE": 3.09, "PBEsol": 4.44}, "clean_slab_in_r²SCAN+rVV10": {"work_function_eV": 3.57}, "other_runs": "Those of the lone adatom, the clean slab and the other references are in this pair's record of two atoms, and each smaller cluster's in its own.", "run_times": ["relaxations with a learned potential, and not DFT, 5 runs (109 atoms): 1 to 17 s each on one shared H100.", "search for a cluster's structures on the learned potential PET-MAD-S v1.6.0 (109 atoms): 368 s on 8 vCPUs (Intel Xeon).", "search for a cluster's structures on the learned potential PET-OMat-S v1.0.0 (109 atoms): 341 s on 8 vCPUs (AMD EPYC).", "r²SCAN+rVV10 points of a first look at a cluster, in the DFT code, 10 runs (109 atoms): 12 to 13 s each on one H100.", "r²SCAN+rVV10 points of a first look at a cluster (first steps chosen on PET-MAD-S v1.6.0, corrected to them), in the DFT code, 6 runs (109 atoms): 20 to 22 s each on one H100.", "r²SCAN+rVV10 points of a first look at a cluster (first steps chosen on PET-OMat-S v1.0.0, corrected to them), in the DFT code, 4 runs (109 atoms): 19 s each on one H100.", "r²SCAN+rVV10 points that relax a cluster (first steps chosen on PET-MAD-S v1.6.0, corrected to them), in the DFT code, 5 runs (109 atoms): 24 to 32 s each on one H100.", "r²SCAN+rVV10 points that relax a cluster, with the search for lower states (first steps chosen on PET-MAD-S v1.6.0, corrected to them), in the DFT code, 2 runs (109 atoms): 64 to 65 s each on one H100.", "RPBE points that relax a cluster, with the search for lower states (first steps chosen on PET-MAD-S v1.6.0, corrected to them), in the DFT code, 2 runs (109 atoms): 44 to 49 s each on one H100.", "PBEsol points that relax a cluster, with the search for lower states (first steps chosen on PET-MAD-S v1.6.0, corrected to them), in the DFT code, 2 runs (109 atoms): 38 s each on one H100.", "r²SCAN+rVV10 single points of a cluster lifted off its slab, with the search for lower states, in the DFT code, 2 runs (5 atoms): 11 to 13 s each on one H100."]}